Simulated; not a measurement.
{"formula": "Nb6Ir7Al16", "space_group": "Fm-3m", "property": "Bader charges", "method": {"name": "r²SCAN, with Bader's analysis of the density", "program": "our DFT code", "known_error": "In our tests on over 100 crystals, our DFT code's and VASP's mean charges of an element differed by 0.01 e in the median, and by about 0.3 e at most, in perchlorates, where our DFT code's match a calculation with all the electrons."}, "notes": ["Sites are numbered by element in the order of the structure's list, and are given only where an element's atoms differ by 0.05 e or more.", "A Bader charge is not an oxidation state: in a salt it's usually smaller, and in an alloy it also counts how the atoms share the space.", "Our own script averages the atoms' charges, and gives any maximum of the density on a bond between two like atoms of a non-metal or metalloid to those atoms.", "Electrons between the atoms, as in an electride, count as an atom's unless the density has a maximum there.", "The values leave out spin–orbit coupling."], "values": {"mean_charges_e": {"Nb": 0.78, "Ir": -4.92, "Al": 1.86}, "charges_of_unlike_sites_e": {"Ir1": -4.88, "Ir2": -4.93, "Al1": 2.01, "Al2": 1.71}, "mean_basin_volumes_Å3": {"Nb": 16.6, "Ir": 34.6, "Al": 6.2}}, "structure": {"cell": {"a": 12.074}, "sites": [["Nb", "24e", 0.3167, 0, 0], ["Ir", "4a", 0, 0, 0], ["Ir", "24d", 0, 0.25, 0.25], ["Al", "32f", 0.1198, 0.1198, 0.1198], ["Al", "32f", 0.3377, 0.3377, 0.3377]], "relaxed_in": "r²SCAN", "starting_structure": "a guess, made by putting other elements into another crystal's structure, and relaxing or resizing it with learned potentials"}, "ground_state": {"method": "r²SCAN", "program": "our DFT code", "energy_above_hull_meV_per_atom": 0, "magnetic_order": "none"}, "run_times": {"this_property": ["Our DFT code, r²SCAN single point with Bader charges (29 atoms, 6×6×6 k-mesh): 29 s on 16 vCPUs (Intel Xeon)."]}}